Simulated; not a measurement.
{"formula": "Na3HfF8", "space_group": "Cmcm", "property": "orbital make-up of the electronic states", "method": {"name": "r²SCAN, with Löwdin's projections of the states", "program": "our DFT code", "known_error": "In our tests on 61 crystals, our DFT code and VASP agreed within 0.05 eV on a centre and 1 point on a share nine times in ten, but another choice of orbitals often changes a share by 10 to 60% of itself, and typically moves a centre by 0.1 eV, or by 0.3 for an early metal's d and 0.7 for a metal's p."}, "notes": ["Our DFT code projects the states on free atoms' orbitals, made orthogonal by Löwdin's method, and our own script averages over energy, so counts and shares are approximate.", "A shell's centre is the mean energy of the middle 80% of its filled states, over all its element's atoms, and its marks are the means around their 10% and 90% points. Its count includes its share of the bonds, so a formally empty shell has one too.", "What a shell has below the lowest energy that is counted, as in the 2s bands of N, O and F, is left out, so its count can be short.", "Energies are from the valence-band top, and states are counted down to −12 eV. A shell may have gaps between its marks, so its centre is a mean and needn't be a level. Weight in a distant band can pull a mark far out, and the centre too.", "The shares of the highest filled and the lowest empty state are means over any states that are degenerate with them. Those within 0.3 eV can differ, since a flatter band nearby can outweigh that state.", "The rest of the states lies in shells that aren't named, such as most elements' outer s, or in no orbital, as between the atoms. Most metals' empty p shells aren't projected on, so their neighbours' counts and shares take in part of that weight.", "These states are calculated without spin–orbit coupling, which would split Hf 5d.", "The remaining notes are on the crystal's structure and ground state.", "Where the moments lie on non-metals, the gap in r²SCAN can be far narrower than a hybrid functional's.", "r²SCAN can choose the wrong magnetic order, or give one to a crystal that really has none."], "caution": "The crystal's structure or ground state is in some doubt; see the notes after the results.", "structure": {"cell": {"a": 7.308, "b": 14.195, "c": 7.087}, "sites": [["Na", "4c", 0, 0.0795, 0.25], ["Na", "8g", 0.2316, 0.3899, 0.25], ["Hf", "4c", 0, 0.6424, 0.25], ["F", "8f", 0, 0.0629, 0.5611], ["F", "8f", 0, 0.3662, 0.0335], ["F", "8g", 0.1952, 0.7398, 0.25], ["F", "8g", 0.199, 0.5448, 0.25]], "relaxed_in": "r²SCAN", "starting_structure": "a guess, made by putting other elements into another crystal's structure, and relaxing or resizing it with learned potentials"}, "values": {"filled_shells": {"Hf 5d": {"electrons_per_atom": 1.4, "centre_eV": -2.0, "lower_mark_eV": -2.5, "upper_mark_eV": -1.5}, "F 2p": {"electrons_per_atom": 5.6, "centre_eV": -1.0, "lower_mark_eV": -2.3, "upper_mark_eV": -0.2}}, "shares_within_0.3_eV_of_the_valence_band_top_percent": {"F 2p": 99, "the rest": 1}, "shares_within_0.3_eV_of_the_conduction_band_bottom_percent": {"F 2p": 97, "the rest": 3}, "shares_of_the_highest_filled_state_percent": {"F 2p": 100}, "shares_of_the_lowest_empty_state_percent": {"F 2p": 97, "the rest": 3}}, "ground_state": {"method": "r²SCAN", "program": "our DFT code", "energy_above_hull_meV_per_atom": 52, "magnetic_order": "antiferromagnetic"}, "notes_on_the_results": {"notes": ["The remaining notes are on the crystal's structure and ground state.", "Learned potentials relaxed some other structures of this formula and put them higher, and DFT didn't calculate them, so one may still be lower."]}, "run_times": {"this_property": ["Our DFT code, r²SCAN single point with density of states (24 atoms, 4×4×4 k-mesh, 648-point k-mesh for the density of states, spin-polarised): 2.5 min on 16 vCPUs (Intel Xeon)."]}}